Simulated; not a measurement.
{"title": "H dissolved in β-Ta, between its sites and at its vacancies", "series": ["H in elemental metals, at vacancies", "H in elemental metals, between the sites", "Light impurities in β-Ta, at vacancies", "Light impurities in β-Ta, between the sites"], "method": "Plane-wave PAW DFT in VASP 6.6.1, in a neutral periodic cell of the ideal crystal, of fixed size, with no spin–orbit coupling. The supercells have no spin, though PBEsol tested the guest's main structures for a moment. The learned potentials PET-OMat-S 1.0 and PET-MAD-S 1.6 proposed structures and shaped the optimiser's steps, and give none of the values. r²SCAN relaxed them with quicker settings: a coarse 2×2×2 k-mesh, a smearing of 0.2 eV, a cutoff of 400 eV, and softer PAW datasets, some with fewer semicore shells. Those also gave the guest's force constants, by central differences with the host held still. Its final energies are single points at 500 eV, with the recommended or harder datasets, on a 4×4×4 mesh in the coarse mesh's density (Harris's energy), extrapolated from a smearing of 0.1 eV to none. For those each structure was given any symmetry that it had within 0.1 Å, and stretched to those datasets' lattice, which was relaxed at 800 eV. r²SCAN+rVV10, PBEsol and RPBE gave single points at those structures on the coarse mesh, stretched to each one's own lattice (for r²SCAN+rVV10 only to first order, by the pressure), and take r²SCAN's correction for the mesh and its force constants. Each relaxed its own gases and elements.", "search": "Each potential relaxed the guest from starts all over the crystal and within 2.8 Å of each vacancy, and shook the lowest forms. r²SCAN screened the unlike low ones by single points, and relaxed the likeliest. A lower form can be missed, and the guest meets no other defect or guest. Twenty random cases were searched again, harder and from another seed but with the same potentials. They gave no lower interstitial, and one trap that was 0.04 eV lower. ", "definitions": "A solution energy is that of putting one guest atom in the crystal, in the lowest form found, and is positive where that costs energy. It's static unless it has the zero-point energies, of the guest and the gas alone. At a vacancy the guest may take the empty site or lie beside it, and the removed atom joins the host. A binding energy is that gained when an interstitial guest meets a vacancy that is already there. A solubility is the guests per host atom in equilibrium with 1 bar of each named gas, for an ideal gas and guests that don't meet. Above about −2 it only says how far the guest's activity must fall for the solution to be dilute, and any compound that the guest forms with the host would cap it. Values at a temperature count the guest's own harmonic vibrations and its equivalent places, but not the host's vibrations, expansion, melting or changes of phase, which can be worth a decade or two. A relaxation volume is the defect's swelling of the crystal at a fixed shape: the rise in the cell's pressure times its volume, over the bulk modulus for an even scaling of the perfect crystal. A free crystal's can differ much where the crystal is anisotropic or its atoms shift under pressure, and a small one even in sign. The strain energy is roughly what the even swelling would release, and hasn't been taken off.", "known_errors": "The main method was set against measurements of hydrogen in metals: 12 heats of solution were off by 24% on average (0.11 eV, at worst 0.29, and 4 too high), and their changes between hosts by 29%, with the right sign in 52 of the 53 large ones; 4 solubilities were off by 0.6 decades on average (at worst 0.8, and 1 too high); 6 vacancies' binding or dissociation energies were off by 10% on average (0.07 eV, at worst 0.13, and 4 too high), and their changes between hosts by 17%, with the right sign in 13 of the 13 large ones. That met our marks for the heats of solution, solubilities and vacancies' binding or dissociation energies. Any other quantity here is unchecked. In tests, a still finer mesh moved solution and binding energies by up to 0.07 eV (6%) in eight cases, harder datasets at 600 eV by up to 0.04 eV (1%) in six, and a self-consistent density moved five solution energies by up to 0.03 eV (1%). Seventeen metals' vacancies were within 3% of a second program's. The fine mesh's own correction can be 0.6 eV (20 to 60%), so the other methods, which borrow it, aren't wholly independent. The cell's size wasn't tested. Relaxation volumes come from the coarse mesh, and were up to 12% off for five interstitials, and probably about 20% for copper's vacancy, though one doubtful test gave 50%.", "host": {"name": "β-Ta", "structure": "σ type (the β phase)", "space_group": "P4_2/mnm (136)", "r²SCAN lattice constants, Å": [10.221, 10.221, 5.308], "r²SCAN bulk modulus, under a uniform stretch with no relaxation, GPa": 206, "supercell": "120 sites, about 14 Å or more from their images"}, "forms": {"as an interstitial": {"solution energy, eV": {"from H₂ gas": {"static": {"r²SCAN": -0.64, "r²SCAN+rVV10": -0.68, "PBEsol": -0.72, "RPBE": -0.43}, "with zero-point energies": {"r²SCAN": -0.55, "r²SCAN+rVV10": -0.59, "PBEsol": -0.62, "RPBE": -0.33}}}, "agreement": "r²SCAN, r²SCAN+rVV10, PBEsol and RPBE put the static solution energy from H₂ gas from -0.72 to -0.43 eV, a spread of 45% of r²SCAN's value.", "log₁₀ of the solubility in this form": {"under H₂": {"100 °C": {"r²SCAN": 4.1, "r²SCAN+rVV10": 4.6, "PBEsol": 5.2, "RPBE": 1.2}, "400 °C": {"r²SCAN": 0.5, "r²SCAN+rVV10": 0.8, "PBEsol": 1.1, "RPBE": -1.1}, "800 °C": {"r²SCAN": -1.1, "r²SCAN+rVV10": -0.9, "PBEsol": -0.7, "RPBE": -2.1}}}, "r²SCAN's lowest form": {"form": "The guest lies 1.89 Å from the nearest site, which is one of Ta.", "guest's nearest atoms' distances, Å": {"Ta": [1.94, 1.94, 1.96, 2.02]}, "guest's Bader charge, e": -0.71, "guest's Bader volume, Å³": 4.7, "quanta of the guest's vibrations, meV": [132, 157, 167], "relaxation volume, Å³": 2.1, "strain energy of the fixed cell, eV": 0.0, "atoms around the guest (x y z from it, Å)": "Ta -0.59 -1.62 -0.90; Ta 1.62 0.59 -0.90; Ta 0.51 -0.51 1.82; Ta -1.39 1.39 0.47; Ta -1.37 1.37 -2.20; Ta -2.18 -1.20 1.79; Ta 1.20 2.18 1.79; Ta 2.37 -2.37 0.46"}, "other low forms": [{"static energy over that form, eV": {"r²SCAN": 0.06, "r²SCAN+rVV10": 0.06, "PBEsol": 0.04, "RPBE": 0.06}, "in r²SCAN": {"form": "The guest lies 1.93 Å from the nearest site, which is one of Ta.", "guest's nearest atoms' distances, Å": {"Ta": [1.97, 1.97, 2.01, 2.01]}, "guest's Bader charge, e": -0.68, "guest's Bader volume, Å³": 4.8, "quanta of the guest's vibrations, meV": [113, 150, 157], "relaxation volume, Å³": 2.0, "strain energy of the fixed cell, eV": 0.0, "atoms around the guest (x y z from it, Å)": "Ta -1.95 -0.26 0.00; Ta 0.26 1.95 0.00; Ta 1.05 -1.05 -1.35; Ta 1.05 -1.05 1.35; Ta -0.84 0.84 -2.68; Ta -0.84 0.84 2.68; Ta -1.19 -2.97 0.00; Ta 2.97 1.19 0.00"}}, {"static energy over that form, eV": {"r²SCAN": 0.13, "r²SCAN+rVV10": 0.13, "PBEsol": 0.14, "RPBE": 0.12}, "in r²SCAN": {"form": "The guest lies 1.87 Å from the nearest site, which is one of Ta.", "guest's nearest atoms' distances, Å": {"Ta": [1.92, 1.94, 1.94, 1.98]}, "guest's Bader charge, e": -0.7, "guest's Bader volume, Å³": 4.6, "quanta of the guest's vibrations, meV": [146, 155, 170], "relaxation volume, Å³": 2.4, "strain energy of the fixed cell, eV": 0.0, "atoms around the guest (x y z from it, Å)": "Ta 1.15 -1.17 -0.99; Ta 0.82 0.00 1.76; Ta 0.42 1.63 -0.97; Ta -1.83 -0.64 0.41; Ta -1.19 1.98 1.73; Ta -1.79 -0.62 -2.28; Ta 0.17 -2.82 1.72; Ta -2.32 2.29 -0.94; Ta -0.96 -3.16 -0.94; Ta 3.35 0.80 0.38; Ta 1.48 2.65 1.71"}}]}, "at a vacancy": {"site": "Ta has 5 kinds of site, and its lowest vacancy found is on the Wyckoff site 8i with or without the guest.", "lone vacancy's formation energy, eV": {"r²SCAN": 3.2, "r²SCAN+rVV10": 3.3, "PBEsol": 3.07, "RPBE": 2.98}, "solution energy, with the making of the vacancy, eV": {"from H₂ gas": {"static": {"r²SCAN": 2.32, "r²SCAN+rVV10": 2.38, "PBEsol": 2.12, "RPBE": 2.33}, "with zero-point energies": {"r²SCAN": 2.36, "r²SCAN+rVV10": 2.41, "PBEsol": 2.16, "RPBE": 2.37}}}, "binding energy, eV": {"static": {"r²SCAN": 0.23, "r²SCAN+rVV10": 0.24, "PBEsol": 0.23, "RPBE": 0.22}, "with zero-point energies": {"r²SCAN": 0.29, "r²SCAN+rVV10": 0.3, "PBEsol": 0.29, "RPBE": 0.28}}, "agreement": "r²SCAN, r²SCAN+rVV10, PBEsol and RPBE put the static binding energy from 0.22 to 0.24 eV, a spread of 9% of r²SCAN's value.", "log₁₀ of the vacancies per host atom that would trap half of the guests": {"100 °C": {"r²SCAN": -4.5, "r²SCAN+rVV10": -4.6, "PBEsol": -4.4, "RPBE": -4.3}, "400 °C": {"r²SCAN": -2.7, "r²SCAN+rVV10": -2.8, "PBEsol": -2.7, "RPBE": -2.6}, "800 °C": {"r²SCAN": -1.9, "r²SCAN+rVV10": -1.9, "PBEsol": -1.8, "RPBE": -1.8}}, "log₁₀ of the solubility in this form, with vacancies in equilibrium": {"under H₂": {"100 °C": {"r²SCAN": -34.9, "r²SCAN+rVV10": -35.6, "PBEsol": -32.2, "RPBE": -35.0}, "400 °C": {"r²SCAN": -21.0, "r²SCAN+rVV10": -21.4, "PBEsol": -19.5, "RPBE": -21.0}, "800 °C": {"r²SCAN": -14.5, "r²SCAN+rVV10": -14.7, "PBEsol": -13.6, "RPBE": -14.5}}}, "in r²SCAN": {"form": "The guest lies 1.56 Å from the nearest site, which is one of Ta. Site with no atom of its own within 0.7 Å: Ta (1.6 Å from the guest).", "guest's nearest atoms' distances, Å": {"Ta": [2.0, 2.06, 2.14, 2.23]}, "guest's Bader charge, e": -0.6, "guest's Bader volume, Å³": 6.0, "quanta of the guest's vibrations, meV": [96, 104, 143], "relaxation volume, Å³": -8.3, "strain energy of the fixed cell, eV": 0.02, "atoms around the guest (x y z from it, Å)": "Ta -0.97 -0.91 -1.50; Ta 2.06 -0.05 -0.06; Ta 0.11 -1.72 1.27; Ta -0.26 1.79 -1.30; Ta -2.49 -1.10 1.27; Ta 2.07 -0.06 2.58; Ta 1.40 2.80 1.25; Ta 2.00 -0.10 -2.72"}}}, "run_times": ["a perfect crystal, relaxed in r²SCAN in VASP, 3 runs (1 to 30 atoms): 60 to 4,807 s each on 32 vCPUs (AMD EPYC).", "a perfect crystal, relaxed in PBEsol in VASP, 2 runs (1 to 30 atoms): 65 to 2,966 s each on 32 vCPUs (AMD EPYC, Intel Xeon).", "a perfect crystal, relaxed in RPBE in VASP, 2 runs (1 to 30 atoms): 53 to 4,966 s each on 32 vCPUs (AMD EPYC, Intel Xeon).", "a perfect crystal, relaxed in r²SCAN+rVV10 in VASP, 2 runs (1 to 30 atoms): 73 to 3,848 s each on 32 vCPUs (AMD EPYC).", "a reference gas, relaxed in r²SCAN in VASP, with its vibrations (2 atoms): 197 s on 16 vCPUs (AMD EPYC).", "a reference gas, relaxed in PBEsol in VASP, with its vibrations (2 atoms): 195 s on 16 vCPUs (AMD EPYC).", "a reference gas, relaxed in RPBE in VASP, with its vibrations (2 atoms): 90 s on 16 vCPUs (AMD EPYC).", "a reference gas, relaxed in r²SCAN+rVV10 in VASP, with its vibrations (2 atoms): 550 s on 16 vCPUs (AMD EPYC).", "single points in r²SCAN and r²SCAN+rVV10 in VASP, with Bader charges by critic2, and r²SCAN's levels on the fine mesh, 12 runs (119 to 121 atoms): 6,393 to 15,718 s each on 32 vCPUs (AMD EPYC, Intel Xeon).", "a PBEsol single point in VASP, on the coarse mesh, 12 runs (119 to 121 atoms): 1,213 to 2,243 s each on 16 vCPUs (AMD EPYC, Intel Xeon).", "a RPBE single point in VASP, on the coarse mesh, 12 runs (119 to 121 atoms): 1,350 to 2,315 s each on 16 vCPUs (AMD EPYC, Intel Xeon).", "a search for forms and paths with the learned potential PET-OMat-S 1.0, which only proposes structures (121 atoms): 551 s on 8 vCPUs (AMD EPYC).", "a search for forms and paths with the learned potential PET-MAD-S 1.6, which only proposes structures (121 atoms): 1,031 s on 8 vCPUs (Intel Xeon).", "the choice of the next runs, with any further paths from the learned potential PET-OMat-S 1.0, 6 runs: 2 to 5 s each on 4 vCPUs (AMD EPYC, Intel Xeon).", "a r²SCAN single point in VASP, to screen a proposed structure, 61 runs (119 to 121 atoms): 1,036 to 3,654 s each on 16 vCPUs (AMD EPYC, Intel Xeon).", "a r²SCAN relaxation in VASP, with the guest's force constants, 11 runs (120 to 121 atoms): 2,943 to 6,321 s each on 32 vCPUs (AMD EPYC, Intel Xeon).", "a r²SCAN search for a saddle in VASP, with the guest's force constants and a descent to its ends, 7 runs (121 atoms): 5,186 to 16,294 s each on 32 vCPUs (AMD EPYC, Intel Xeon).", "PBEsol single points in VASP, with and without spin, 3 runs (120 to 121 atoms): 2,619 to 3,573 s each on 16 vCPUs (AMD EPYC, Intel Xeon).", "a search for single sites' forms with the learned potential PET-MAD-S 1.6, which only proposes structures (119 atoms): 1,420 s on 4 vCPUs (AMD EPYC).", "a search for single sites' forms with the learned potential PET-OMat-S 1.0, which only proposes structures (119 atoms): 773 s on 4 vCPUs (AMD EPYC).", "a r²SCAN relaxation in VASP, 4 runs (119 atoms): 1,493 to 4,038 s each on 32 vCPUs (AMD EPYC, Intel Xeon).", "a search for the guest's forms at a vacancy with the learned potential PET-OMat-S 1.0, which only proposes structures (120 atoms): 377 s on 8 vCPUs (AMD EPYC).", "a search for the guest's forms at a vacancy with the learned potential PET-MAD-S 1.6, which only proposes structures (120 atoms): 912 s on 8 vCPUs (Intel Xeon)."]}